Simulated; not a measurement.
{"formula": "Ca2ZrIr3", "space_group": "P6_3/mmc", "property": "orbital make-up of the electronic states", "method": {"name": "r²SCAN, with Löwdin's projections of the states", "program": "our DFT code", "known_error": "In our tests on 61 crystals, our DFT code and VASP agreed within 0.05 eV on a centre and 1 point on a share nine times in ten, but another choice of orbitals often changes a share by 10 to 60% of itself, and typically moves a centre by 0.1 eV, or by 0.3 for an early metal's d and 0.7 for a metal's p."}, "notes": ["Our DFT code projects the states on free atoms' orbitals, made orthogonal by Löwdin's method, and our own script averages over energy, so counts and shares are approximate.", "A shell's centre is the mean energy of the middle 80% of its filled states, over all its element's atoms, and its marks are the means around their 10% and 90% points. Its count includes its share of the bonds, so a formally empty shell has one too.", "Energies are from the Fermi level, and states are counted down to −12 eV, or −17 for Zr 4d. A shell may have gaps between its marks, so its centre is a mean and needn't be a level. Weight in a distant band can pull a mark far out, and the centre too.", "Densities of states are of both spins, and are converged to about 5%, except beside narrow peaks and in dips. Those at the Fermi level are averaged over about 0.1 eV, so beside a steep edge they take in its tail.", "The rest of the states lies in shells that aren't named, such as most elements' outer s, or in no orbital, as between the atoms. Most metals' empty p shells aren't projected on, so their neighbours' counts and shares take in part of that weight.", "The empty d shell of Ca is projected on for the shares, and not for the counts.", "The d shell of Ca is wide enough to take in part of the neighbours' states, so its weight at the Fermi level can be too high.", "These states are calculated without spin–orbit coupling, which would split Ir 5d."], "values": {"filled_shells": {"Zr 4d": {"electrons_per_atom": 3.1, "centre_eV": -2.62, "lower_mark_eV": -4.4, "upper_mark_eV": -0.5}, "Ir 5d": {"electrons_per_atom": 8.2, "centre_eV": -2.52, "lower_mark_eV": -4.1, "upper_mark_eV": -0.8}}, "states_at_the_fermi_level_per_eV_per_atom": 0.81, "mean_states_per_eV_per_atom_in_ranges_from_the_fermi_level": {"−1.5 to 0 eV": 0.88, "−0.3 to 0 eV": 0.67, "0 to 0.3 eV": 0.61, "0 to 1.5 eV": 0.5}, "shares_at_the_fermi_level_percent": {"Ir 5d": 46, "Zr 4d": 19, "Ca 3d": 14, "the rest": 20}, "states_at_the_fermi_level_per_eV_per_atom_of_its_element": {"Ca 3d": 0.34, "Zr 4d": 0.94, "Ir 5d": 0.74}}, "structure": {"cell": {"a": 5.716, "c": 8.215}, "sites": [["Ca", "4f", "1/3", "2/3", 0.0702], ["Zr", "2a", 0, 0, 0], ["Ir", "6h", 0.8232, 0.6464, 0.25]], "relaxed_in": "r²SCAN", "starting_structure": "a guess, made by putting other elements into another crystal's structure, and relaxing or resizing it with learned potentials"}, "ground_state": {"method": "r²SCAN", "program": "our DFT code", "energy_above_hull_meV_per_atom": 0, "magnetic_order": "none"}, "notes_on_the_results": {"notes": ["Within 1.5 eV of the Fermi level the density of states, per eV and atom and averaged over about 0.1 eV, is highest (1.18) at the lower end of that range. Within 1.5 eV of the Fermi level it is lowest (0.38) at +1.05 eV."]}, "run_times": {"this_property": ["Our DFT code, r²SCAN single point with density of states, 2 runs (12 atoms, 245 k-points, 1,352-point k-mesh for the density of states): 16 to 18 s each on 16 vCPUs (AMD EPYC).", "Of these, the runs added for the analysis of the shells (methods run: r²SCAN) used 4.3 vCPU-minutes.", "Of these, the runs added for the analysis of the Fermi level (methods run: r²SCAN) used 4.8 vCPU-minutes.", "A calculation may also rest on runs that weren't added for it."]}}